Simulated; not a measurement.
{"formula": "Y2Zr", "space_group": "C2/m", "property": "Bader charges", "method": {"name": "r²SCAN, with Bader's analysis of the density", "program": "our DFT code", "known_error": "In our tests on over 100 crystals, our DFT code's and VASP's mean charges of an element differed by 0.01 e in the median, and by about 0.3 e at most, in perchlorates, where our DFT code's match a calculation with all the electrons."}, "notes": ["Sites are numbered by element in the order of the structure's list, and are given only where an element's atoms differ by 0.05 e or more.", "A Bader charge is not an oxidation state: in a salt it's usually smaller, and in an alloy it also counts how the atoms share the space.", "Our own script averages the atoms' charges, and gives any maximum of the density on a bond between two like atoms of a non-metal or metalloid to those atoms.", "Electrons between the atoms, as in an electride, count as an atom's unless the density has a maximum there."], "caution": "The crystal's structure or ground state is in some doubt; see the notes after the results.", "values": {"mean_charges_e": {"Y": 0.76, "Zr": -1.53}, "charges_of_unlike_sites_e": {"Y1": 0.69, "Y2": 0.83}, "mean_basin_volumes_Å3": {"Y": 24.1, "Zr": 40.5}}, "structure": {"cell": {"a": 12.807, "b": 3.51, "c": 8.087, "beta": 102.79}, "sites": [["Y", "4i", 0.13, 0, 0.0328], ["Y", "4i", 0.1844, 0, 0.6361], ["Zr", "4i", 0.4733, 0, 0.681]], "relaxed_in": "r²SCAN", "starting_structure": "a guess, made by putting other elements into another crystal's structure, and relaxing or resizing it with learned potentials"}, "ground_state": {"method": "r²SCAN", "program": "our DFT code", "energy_above_hull_meV_per_atom": 94, "magnetic_order": "antiferromagnetic", "kind_of_order_is_decided_in_this_method": false}, "notes_on_the_results": {"notes": ["The remaining notes are on the crystal's structure and ground state.", "The magnetic order is undecided, since the lowest states are too close to rank with confidence. DFT often gives a metal weak moments that the real one lacks, so this one's may not be real."]}, "run_times": {"this_property": ["Our DFT code, r²SCAN single point with Bader charges (12 atoms, 324 k-points, spin-polarised): 55 s on 16 vCPUs (Intel Xeon)."]}}